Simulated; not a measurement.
{"reaction": "TaF5 + In(CH3)3 → Ta(CH3)F4 + In(CH3)2F", "what": "Exchange of ligands in the gas: F on Ta changes places with CH3 on the In of In(CH3)3.", "about": "One reaction of two uncharged molecules in the gas. The first is a precursor for atomic layer or chemical vapour deposition, a fragment of one or the product of its earlier exchanges, and the other a co-reactant, etchant, by-product or radical that it may meet. Such reactions run where doses overlap, and are only analogues of those on a surface. The reaction was listed by rule, so the same pair may react faster in another way, and its molecules may never have been made. Each is taken as a monomer, though some, such as BH3 and many of Al's, dimerise. Formulas show which atoms are joined, and no multiple bonds.", "method": {"program": "PySCF 2.15.1, in Gaussian basis sets with density fitting. Elements beyond Kr have scalar-relativistic core potentials, and lighter ones no relativity.", "search": "The learned potential OrbMol-v2 searched each molecule's shapes, conformers and spins. It sought the path from random guesses with the bonds half made, and by drawing the free molecules together, and followed each saddle down on both sides. Isomers of one complex are taken to interconvert freely.", "structures": "The lowest few forms of each molecule and the lowest path's saddles were relaxed in ωB97X-D3(BJ), in def2-TZVP with def2-SVP on C and H. So were that path's intermediates, and the reactants' complex and the deepest one where the potential binds them by over 34 kJ/mol, in one whole spin. That functional also gave the harmonic vibrations (by finite differences), the dipoles, the Mayer bond orders and the Hirshfeld charges, whose free atoms are spherical, spin-restricted Hartree–Fock ones.", "energies": "Single points on those structures in def2-TZVPD, with no counterpoise correction. ωB97M-V is the main method, and each molecule has the spin that is lowest in it. Open shells are unrestricted, and so is a singlet saddle, pair's complex or molecule with a partly filled d shell, where ωB97X-D3(BJ) finds that lower. Those states were tested for stability only in that functional, from which the others start. The d⁰ molecules of Cr, Ru and Os were tested too, unless a doubt says otherwise, but are taken as open shells only where all four functionals prefer that by 8 kJ/mol or more, since exact exchange favours it. Other singlet molecules are restricted and untested. r²SCAN has no exact exchange, and usually puts barriers too low. Spin–orbit coupling is left out, but for the levels of free O, OH and halogen atoms, which are from separate first-order PBE0 runs in our DFT code.", "CCSD(T)": "On restricted Hartree–Fock orbitals with a frozen core, in def2-TZVPP, plus MP2's change on going to def2-QZVPP. It isn't extrapolated to a complete basis. Transition metals' outer s and p shells, and the d shells of Ga to Br and In to I, are correlated in these valence bases with no counterpoise correction, which overbinds their saddles and complexes (by up to 26 kJ/mol, or 39%, in a few tests in MP2).", "thermal_terms": "Ideal gases at 1 bar, of rigid rotors with unscaled harmonic vibrations, each in one conformer. The entropy of modes under about 100 cm⁻¹ is damped by Grimme's formula. All the methods share these terms.", "rates": "Transition-state theory from the free reactants over each saddle, with Eckart's tunnelling. That is in series with their meeting, as hard spheres 5 Å across, and with the products' parting, by detailed balance with such a meeting (or for a single product, with its falling apart at kT/h). They're forward rates, in the limit of high pressure, with any complex in a steady state. An error of 10 kJ/mol changes one eightfold at 300 °C. The shared entropies' error can be tenfold too, and isn't in the spread."}, "known_errors": ["Against measurements on small molecules, ωB97M-V missed three of our five marks. Its reaction enthalpies are off by 7 kJ/mol on average (8%) in 27 cases with no transition metal, which passed, and by 20 (24%) in 14 with one, which missed. Its 16 rates of abstraction are off threefold on average, which passed. Its 12 other rates are off twentyfold, and their changes between like cases by 106%, which missed. The worst are its only two of transition metals: Ti(NMe2)4 with NH3 is ten million times too slow, for no known reason, and Fe(CO)4 with H2, which changes spin, 20,000 times too fast. Its 20 activation energies are off by 7 kJ/mol (42%), which missed. In that order CCSD(T), which lacks that Ti case, is off by 6%, 16%, elevenfold, eightfold and 21%. Four more cases have no calculated rate. Nearly all the rates are of silanes and germanes, and none is of Mo, W, Ru, Rh or Ir, nor of an exchange between centres, a silylation, an addition to an oxo or a transfer of O.", "In 47 random cases with a rate, most of them small, a separate search from other random starts gave one over ten times higher in 1 (2%), by 300,000 times, and over ten times lower in 2.", "DFT refines only the potential's lowest saddle for a stage, unless that fails. "], "molecules": {"TaF5": {"spin": "singlet", "reacting_bonds": ["Ta–F 1.85 Å, order 1.07"], "charges_e": ["Ta +1.04"], "dipole_D": 0.01, "symmetry_number": 6}, "In(CH3)3": {"spin": "singlet", "reacting_bonds": ["In–C 2.15 Å, order 1.03"], "charges_e": ["In +0.60"], "dipole_D": 0.01, "symmetry_number": 6}, "Ta(CH3)F4": {"spin": "singlet", "reacting_bonds": ["Ta–C 2.12 Å, order 1.10"], "charges_e": ["Ta +0.94"], "dipole_D": 1.78, "symmetry_number": 2}, "In(CH3)2F": {"spin": "singlet", "reacting_bonds": ["In–F 1.98 Å, order 0.78"], "charges_e": ["In +0.68"], "dipole_D": 3.74, "symmetry_number": 2}}, "reaction_enthalpy_at_298_K_kJ_mol": {"ωB97M-V": 45.5, "PW6B95-D3(BJ)": 40.9, "PBE0-D3(BJ)": 43.6, "r²SCAN-D4": 44.2, "CCSD(T)": 49.1, "range": "8.2 kJ/mol, 18% of their mean size", "signs": "agree"}, "of_which_zero_point_kJ_mol": 0.9, "reaction_entropy_at_298_K_J_mol_K": 7.1, "ωB97M-V_reaction_free_energy_at_1_bar_kJ_mol": {"100 °C": 42.8, "200 °C": 42.0, "300 °C": 41.1, "400 °C": 40.2}, "paths": [{"whole_spin": "singlet", "tries": 64, "path": "The lowest found. A lower one may exist.", "stages": [{"no_barrier": "On the potential the free reactants can fall together into an intermediate with both the old and the new bonds with no barrier. ωB97X-D3(BJ) single points at 23 places on that approach, from +2 to -108 kJ/mol over those molecules in their lowest spins, show none over 4 kJ/mol, though one between two of them wouldn't show, and that functional and basis tend to bind more than ωB97M-V does."}, {"saddle_between": "an intermediate with both the old and the new bonds and the products' complex, by descents on the potential, whose saddle is like this one", "imaginary_mode_cm-1": "81i", "enthalpy_over_the_free_reactants_at_298_K_kJ_mol": {"ωB97M-V": -61.4, "PW6B95-D3(BJ)": -61.6, "PBE0-D3(BJ)": -47.9, "r²SCAN-D4": -58.6, "range": "13.7 kJ/mol, 24% of their mean size", "signs": "agree"}, "of_which_zero_point_kJ_mol": 7.3, "entropy_at_298_K_J_mol_K": -197.6, "parting": ["Ta–F 2.06 Å, order 0.52", "In–C 2.96 Å, order 0.13"], "forming": ["Ta–C 2.23 Å, order 0.93", "In–F 2.15 Å, order 0.32"], "charge_on_the_first_reactants_atoms_e": -0.3, "structure_Å": "Ta 0.00 0.00 0.00; F 2.06 -0.09 0.05; F 0.41 1.59 -0.94; F 0.21 -1.04 -1.61; F -0.01 0.74 1.72; F -1.85 -0.02 -0.16; In 2.60 -2.01 -0.75; C 2.78 -1.75 -2.83; H 1.99 -2.31 -3.34; H 2.66 -0.68 -3.05; H 3.76 -2.10 -3.19; C 0.19 -1.99 0.98; H -0.86 -2.11 1.32; H 0.82 -2.01 1.88; H 0.38 -2.91 0.39; C 3.32 -3.02 0.96; H 2.71 -3.91 1.17; H 4.37 -3.33 0.81; H 3.27 -2.34 1.82"}], "lowest_complexes_found": [{"what": "the products' complex", "enthalpy_over_the_free_reactants_at_298_K_kJ_mol": {"ωB97M-V": -113.0, "PW6B95-D3(BJ)": -108.8, "PBE0-D3(BJ)": -98.8, "r²SCAN-D4": -109.8, "range": "14.2 kJ/mol, 13% of their mean size", "signs": "agree"}, "entropy_at_298_K_J_mol_K": -173.1, "parting": ["Ta–F 2.08 Å, order 0.52", "In–C 4.97 Å, order 0.00"], "forming": ["Ta–C 2.15 Å, order 1.09", "In–F 2.20 Å, order 0.27"], "other_bonds_between_the_two": ["F–In 2.23 Å, order 0.25"], "charge_on_the_first_reactants_atoms_e": -0.3}, {"what": "an intermediate with both the old and the new bonds", "enthalpy_over_the_free_reactants_at_298_K_kJ_mol": {"ωB97M-V": -74.1, "PW6B95-D3(BJ)": -71.5, "PBE0-D3(BJ)": -65.3, "r²SCAN-D4": -75.4, "range": "10.1 kJ/mol, 14% of their mean size", "signs": "agree"}, "entropy_at_298_K_J_mol_K": -182.9, "parting": ["Ta–F 2.00 Å, order 0.64", "In–C 2.39 Å, order 0.42"], "forming": ["Ta–C 2.36 Å, order 0.68", "In–F 2.21 Å, order 0.23"], "charge_on_the_first_reactants_atoms_e": -0.24}, {"what": "the reactants' complex", "enthalpy_over_the_free_reactants_at_298_K_kJ_mol": {"ωB97M-V": -13.7, "PW6B95-D3(BJ)": -14.9, "PBE0-D3(BJ)": -7.5, "r²SCAN-D4": -14.2, "range": "7.4 kJ/mol, 59% of their mean size", "signs": "agree"}, "entropy_at_298_K_J_mol_K": -162.2, "parting": ["Ta–F 1.88 Å, order 0.94", "In–C 2.16 Å, order 1.02"], "forming": ["Ta–C 3.61 Å, order 0.06", "In–F 2.62 Å, order 0.06"], "charge_on_the_first_reactants_atoms_e": 0.06}]}], "rates": {"°C": [100, 200, 300, 400], "log10_rate_constant_cm3_per_molecule_and_s": {"ωB97M-V": [-15.7, -14.2, -13.3, -12.7], "PW6B95-D3(BJ)": [-15.0, -13.7, -12.9, -12.3], "PBE0-D3(BJ)": [-15.4, -14.0, -13.2, -12.7], "r²SCAN-D4": [-15.5, -14.1, -13.2, -12.6], "range": [0.7, 0.5, 0.4, 0.4]}, "ωB97M-V_log10_chance_per_collision": [-6.0, -4.6, -3.8, -3.1], "ωB97M-V_limited_at_300_°C_by": "the products' parting, so this is only a ceiling, and the need to line up can make the real rate far lower", "ωB97M-V_tunnelling_factor_at_the_highest_saddle": [1.0, 1.0, 1.0, 1.0]}, "doubts": ["Some of these results are doubtful; see the notes after them."], "notes_on_the_results": {"doubts": ["Its highest saddle lies below the free reactants in electronic energy, where transition-state theory overstates the rate."]}, "run_times": ["search over shapes, conformers and spins, with the learned potential OrbMol-v2, 4 runs (6 to 13 atoms): 15 to 38 s each on 4 vCPUs (AMD EPYC, Intel Xeon).", "ωB97X-D3(BJ) relaxations and vibrations, and single points in four functionals, in PySCF, 2 runs (6 to 9 atoms): 149 to 338 s each on 8 vCPUs (AMD EPYC).", "ωB97X-D3(BJ) relaxations and vibrations, and single points in four functionals, in PySCF, 2 runs (10 to 13 atoms): 242 to 356 s each on 4 vCPUs (AMD EPYC, Intel Xeon).", "search for a reaction's path, with the learned potential OrbMol-v2 (19 atoms): 724 s on 16 vCPUs (AMD EPYC).", "ωB97X-D3(BJ) single points along a path, in PySCF (19 atoms): 460 s on 16 vCPUs (AMD EPYC).", "ωB97X-D3(BJ) saddle search and vibrations, and single points in four functionals, in PySCF (19 atoms): 4,515 s on 16 vCPUs (Intel Xeon).", "ωB97X-D3(BJ) relaxation of a complex, its vibrations, and single points in four functionals, in PySCF, 3 runs (19 atoms): 1,790 to 2,619 s each on 16 vCPUs (AMD EPYC).", "CCSD(T) in a triple-zeta basis, and MP2 in that and a quadruple-zeta one, in PySCF, 3 runs (6 to 13 atoms): 203 to 641 s each on 8 vCPUs (AMD EPYC).", "CCSD(T) in a triple-zeta basis, and MP2 in that and a quadruple-zeta one, in PySCF (9 atoms): 697 s on 16 vCPUs (AMD EPYC)."]}